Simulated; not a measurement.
{"capacitor": "A film of polar (Pca2₁) Hf₀.₅Zr₀.₅O₂ (001), 8 cation planes thick, at the polar bulk's lattice, between Mo(110) electrodes, polarised upwards, with one added H atom between cation planes 2 and 3", "model": "It's a periodic stack at 0 K, which starts as one domain with abrupt, coherent interfaces, though the search may move their outermost anions. One slab of the electrode joins the film's top to the next image's bottom, which shorts the capacitor. The cell's area is 79.2 Å², each plane has 6 of the film's cations, and the electrodes are strained onto it. The alloy is one ordered arrangement, with the same composition in every layer, so its gap can differ from a random alloy's. Unless a change is named, the film starts stoichiometric, with each face ending in half of a plane of O, one for each outermost cation. Polarisation is counted from the cubic fluorite's, with every O kept between its two planes of cations.", "method": "Plane-wave PAW DFT in VASP 6.6.1 at 520 eV, with 2 irreducible k-points, Gaussian smearing of 0.15 eV and no spin. For each face the learned potential PET-MAD proposed structures, from a basin-hopping search of the registry and the outermost atoms' places, at one orientation of the electrode. Where it found several low ones, they were ranked by three DFT steps each, in a film of 6 cation planes whose middle was held as in the bulk. The whole stack's atoms and its third cell vector were then relaxed in r²SCAN+rVV10, with PET-MAD proposing the steps. Every other method is a single point on that structure. In that relaxed stack PET-MAD tried 24 places for the atom. After three DFT steps its best starts had 0.00 eV and 0.07 eV over the one that was relaxed in r²SCAN+rVV10, as a neutral cell. The defect repeats every 79 Å² (1.3×10¹⁴ cm⁻²), with its nearest image 5.2 Å away. A defect can trade electrons with the electrodes, and a charged one is then a sheet of charge, which can cost more than a dilute one would. The H comes from H₂ at 0 K, with no zero-point energy or correction of the molecule's binding. Where atoms took each other's sites, the defect is given where it ended. The bands' shifts are those of the electrostatic potential at the cations. A barrier is the distance from the Fermi level to the film's band edge, extrapolated to its outermost cations along the straight line of the electrostatic potential at its middle's atoms, whose slope is the field. In a polar (001) fluorite that line is fitted with a tail from each face, which falls to 31% a plane, so its field is the one that the middle would have without the faces' distortions. r²SCAN+rVV10's edges are those of a crystal that repeats the film's middle, on a Γ-centred mesh and without spin–orbit coupling. A layer's offset is null where it lacks a fifth or more of the bulk's anions.", "known_errors": "These energies have no measured values to be checked against. Faces of nearly the same energy can have very different barriers, and the search can miss a lower one. Between HfO₂, Hf₀.₅Zr₀.₅O₂ and ZrO₂ on one electrode, beyond the usual shift between those films, 30% of the barriers differed by over 0.25 eV (14% of their mean), and the worst by 2.5 eV, which can reverse the change on switching. So such a difference may come from the face that was found, and not from the film or electrode.", "numerical_checks": "The relaxation took 7 DFT points, and left a largest force of 0.021 eV/Å. A single point with spin ended with no moment over 0.05 µB.", "the_film's_bulk": {"lattice": "stress-free", "atoms_in_its_cell": 12, "that_cell's_r²SCAN+rVV10_edges_A": [5.245, 5.035, 5.057], "angles_deg": [90.0, 90.0, 90.0], "gaps_eV": {"r²SCAN+rVV10": 4.59, "PBEsol": 4.03, "LDA": 3.97, "RPBE": 4.14, "TASK": 5.33, "HSE06": 5.75}, "the_polar_phase's_r²SCAN+rVV10_polarisation_across_the_film_uC_per_cm2": 54.7, "its_PBEsol_optical_permittivity": 5.22}, "the_electrodes": {"crystal": "bcc Mo", "face": "Mo(110)", "r²SCAN+rVV10_bulk_a_b_c_A": [3.14, 3.14, 3.14], "principal_strains_to_fit_the_film_percent": [2.6, 0.7], "atomic_planes": 5, "atoms_in_its_first_plane": {"Mo": 11}}, "energy_to_make_it_eV": {"r²SCAN+rVV10": 1.22, "PBEsol": 0.99, "LDA": 0.81, "RPBE": 1.43, "the_methods_agree_in_sign": "yes", "PBEsol_on_a_finer_k-mesh": 0.97}, "without_the_defect": {"outcome": "It stays polar, with 98% of the bulk's polarisation across its middle.", "r²SCAN+rVV10_barriers_at_the_bottom_and_top_eV": {"for_electrons": [1.57, 1.49], "for_holes": [3.03, 3.11]}, "r²SCAN+rVV10_upward_field_MV_per_cm": -0.4}, "r²SCAN+rVV10_surroundings": {"the_moved_or_added_atom": {"height_above_the_bottom_cation_plane_A": 2.87, "its_nearest_atoms_A": "O 0.98; O 1.81; Hf 2.32; O 2.43; O 2.43; O 2.45; O 2.50; Hf 2.54", "Bader_charge_e": 0.6}, "electrons_that_the_electrode's_own_atoms_gain_at_the_bottom_and_top_by_Bader": [0.2, 0.05], "cation_planes_from_the_bottom": {"height_A": [0.0, 2.49, 5.12, 7.64, 10.17, 12.69, 15.21, 17.69], "cations'_offset_above_their_layer's_anions_A": [null, 0.21, 0.3, 0.3, 0.3, 0.3, 0.3, null], "that_offset_in_the_bulk_A": [0.29, 0.29, 0.29, 0.29, 0.29, 0.29, 0.29, 0.29], "states_at_the_Fermi_level_per_eV_and_cation": [0.11, 0.0077, 0.00043, 3.6e-05, 5.6e-05, 0.00069, 0.0085, 0.16], "cations'_mean_Bader_charge_e": [2.42, 2.66, 2.67, 2.67, 2.67, 2.67, 2.66, 2.26], "that_offset_without_the_defect_A": [null, 0.27, 0.28, 0.28, 0.29, 0.29, 0.28, null], "the_defect's_shift_of_the_bands_against_the_Fermi_level_eV": [-0.13, -0.28, -0.23, -0.2, -0.13, -0.09, -0.05, -0.01]}}, "r²SCAN+rVV10_structure": {"formula": "O96Hf24Zr24Mo55H1", "cell_A": [[5.245, 0.0, 0.0], [0.005, 15.105, 0.0], [1.403, 2.626, 31.662]], "only_these_atoms_are_printed": "those within 4.5 Å of the defect", "atoms_x_y_z_A": "Hf 5.14 5.05 0.08; O 3.43 6.03 0.70; O 0.90 6.55 1.00; O 1.46 3.92 1.06; O 4.06 8.62 1.23; O 1.42 9.09 1.26; O 4.10 3.69 1.32; Hf 0.18 2.41 2.31; Zr 2.62 5.02 2.43; Hf 0.25 7.84 2.54; H 5.19 5.34 2.87; O 4.56 6.02 3.19; O 1.92 1.64 3.20; O 1.92 6.69 3.34; O 4.53 1.00 3.42; O 0.91 3.99 3.59; O 3.90 8.62 3.81; O 1.28 9.10 3.83; O 3.55 3.85 3.87; Zr 2.42 2.58 5.04; Zr 2.45 7.66 5.13; Hf 5.01 4.90 5.14; O 0.67 6.64 5.79; O 3.34 5.97 5.82; O 1.36 3.99 6.27; O 4.00 3.55 6.36"}, "run_times": ["r²SCAN+rVV10 relaxation of the film's bulk crystal in VASP (12 atoms): 974 s on 32 vCPUs (AMD EPYC).", "r²SCAN+rVV10, PBEsol, LDA, RPBE, TASK band edges of the film's bulk crystal in VASP (12 atoms): 110 s on 32 vCPUs (AMD EPYC).", "HSE06 band edges of the film's bulk crystal in VASP (12 atoms): 2,856 s on 32 vCPUs (AMD EPYC).", "r²SCAN+rVV10 Berry phases and PBEsol optical permittivity of the film's bulk crystal in VASP (12 atoms): 1,084 s on 32 vCPUs (AMD EPYC).", "r²SCAN+rVV10 relaxation of an electrode's bulk crystal in VASP (2 atoms): 164 s on 16 vCPUs (AMD EPYC).", "r²SCAN+rVV10 relaxation and single points of a molecule in VASP (2 atoms): 117 s on 16 vCPUs (AMD EPYC).", "search for an interface's structure with the learned potential PET-MAD, 2 runs (127 atoms): 973 to 1,125 s each on 32 vCPUs (AMD EPYC).", "first relaxation of a capacitor with the learned potential PET-MAD, 8 runs (163 to 199 atoms): 22 to 30 s each on 8 vCPUs (AMD EPYC).", "r²SCAN+rVV10 relaxation of a capacitor in VASP, with steps from PET-MAD, 11 runs (163 to 200 atoms): 1,521 to 5,478 s each on 32 vCPUs (AMD EPYC, Intel Xeon).", "search for a defect's site with the learned potential PET-MAD (199 atoms): 161 s on 32 vCPUs (AMD EPYC).", "r²SCAN+rVV10 single point of a capacitor in VASP, with Bader charges by critic2, 2 runs (199 to 200 atoms): 1,966 to 2,092 s each on 32 vCPUs (AMD EPYC, Intel Xeon).", "PBEsol, LDA, RPBE single points of a capacitor in VASP, 2 runs (199 to 200 atoms): 2,089 to 2,384 s each on 32 vCPUs (AMD EPYC).", "PBEsol single point of a capacitor in VASP, 2 runs (199 to 200 atoms): 1,332 to 1,904 s each on 32 vCPUs (AMD EPYC).", "r²SCAN+rVV10 single point of a capacitor with spin in VASP, 2 runs (199 to 200 atoms): 3,877 to 4,545 s each on 32 vCPUs (AMD EPYC, Intel Xeon).", "TASK single point of a capacitor in VASP (199 atoms): 3,344 s on 32 vCPUs (AMD EPYC).", "r²SCAN+rVV10 band edges and Berry phase of a crystal that repeats the film's middle in VASP (12 atoms): 83 s on 32 vCPUs (AMD EPYC)."]}